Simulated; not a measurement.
{"formula": "La4O4(PO4)Cl", "space_group": "Pmn2_1", "property": "orbital make-up of the electronic states", "method": {"name": "r²SCAN, with Löwdin's projections of the states", "program": "our DFT code", "known_error": "In our tests on 61 crystals, our DFT code and VASP agreed within 0.05 eV on a centre and 1 point on a share nine times in ten, but another choice of orbitals often changes a share by 10 to 60% of itself, and typically moves a centre by 0.1 eV, or by 0.3 for an early metal's d and 0.7 for a metal's p."}, "notes": ["Our DFT code projects the states on free atoms' orbitals, made orthogonal by Löwdin's method, and our own script averages over energy, so counts and shares are approximate.", "A shell's centre is the mean energy of the middle 80% of its filled states, over all its element's atoms, and its marks are the means around their 10% and 90% points. Its count includes its share of the bonds, so a formally empty shell has one too.", "What a shell has below the lowest energy that is counted, as in the 2s bands of N, O and F, is left out, so its count can be short.", "Energies are from the valence-band top, and states are counted down to −12 eV. A shell may have gaps between its marks, so its centre is a mean and needn't be a level. Weight in a distant band can pull a mark far out, and the centre too.", "The shares of the highest filled and the lowest empty state are means over any states that are degenerate with them. Those within 0.3 eV can differ, since a flatter band nearby can outweigh that state.", "The rest of the states lies in shells that aren't named, such as most elements' outer s, or in no orbital, as between the atoms. Most metals' empty p shells aren't projected on, so their neighbours' counts and shares take in part of that weight.", "The d shell of La is wide enough to take in part of the neighbours' states, so its weight in the filled states can be too high.", "The f shell of La is empty in the free atom, so its count is mixed in from other states, and its weight in the filled states depends much on the projection.", "r²SCAN puts the empty f levels of La too low, so their share of the lowest empty states can be too high.", "The remaining notes are on the crystal's structure and ground state.", "The gap in r²SCAN is typically 20 to 30% too narrow, by our tests."], "caution": "The crystal's structure or ground state is in some doubt; see the notes after the results.", "values": {"filled_shells": {"La 5d": {"electrons_per_atom": 1.1, "centre_eV": -1.83, "lower_mark_eV": -3.8, "upper_mark_eV": -0.8}, "La 4f": {"electrons_per_atom": 0.2, "centre_eV": -0.99, "lower_mark_eV": -2.5, "upper_mark_eV": -0.2}, "P 3p": {"electrons_per_atom": 1.0, "centre_eV": -5.06, "lower_mark_eV": -5.2, "upper_mark_eV": -3.7}, "O 2p": {"electrons_per_atom": 4.8, "centre_eV": -1.75, "lower_mark_eV": -4.6, "upper_mark_eV": -0.3}, "Cl 3p": {"electrons_per_atom": 5.5, "centre_eV": -1.55, "lower_mark_eV": -2.5, "upper_mark_eV": -0.7}}, "shares_within_0.3_eV_of_the_valence_band_top_percent": {"O 2p": 86, "Cl 3p": 4, "La 4f": 3, "La 5d": 3, "the rest": 4}, "shares_within_0.3_eV_of_the_conduction_band_bottom_percent": {"La 4f": 45, "La 5d": 41, "O 2p": 4, "the rest": 9}, "shares_of_the_highest_filled_state_percent": {"O 2p": 93, "La 5d": 2, "La 4f": 1, "the rest": 5}, "shares_of_the_lowest_empty_state_percent": {"La 4f": 35, "La 5d": 30, "O 2p": 4, "the rest": 30}}, "structure": {"cell": {"a": 13.369, "b": 5.973, "c": 5.772}, "sites": [["La", "4b", 0.1595, 0.0147, 0], ["La", "4b", 0.1644, 0.4922, 0.4875], ["P", "2a", 0, 0.5468, 0.9725], ["O", "2a", 0, 0.5738, 0.7065], ["O", "2a", 0, 0.7842, 0.0828], ["O", "4b", 0.0935, 0.4199, 0.0548], ["O", "4b", 0.2362, 0.7603, 0.7467], ["O", "4b", 0.2465, 0.7539, 0.2413], ["Cl", "2a", 0, 0.0921, 0.5422]], "relaxed_in": "r²SCAN", "starting_structure": "a guess, made by putting other elements into another crystal's structure, and relaxing or resizing it with learned potentials"}, "ground_state": {"method": "r²SCAN", "program": "our DFT code", "energy_above_hull_meV_per_atom": 24, "magnetic_order": "none"}, "notes_on_the_results": {"notes": ["The remaining notes are on the crystal's structure and ground state.", "The crystal's relaxation moved far from the starting structure.", "The crystal lies 24 meV per atom above another structure of this formula, in space group P2_1/c."]}, "run_times": {"this_property": ["Our DFT code, r²SCAN single point with density of states (28 atoms, 75 k-points, 500-point k-mesh for the density of states): 4.7 min on 16 vCPUs (Intel Xeon)."]}}